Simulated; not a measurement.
{"series": "Thermal ALD from MoI4 and SiCl4 and then H2", "what_changes": "the film or its face", "about": "These values are gathered from the members' own records, and the series may have further members that aren't given here. A pair of members is compared in the methods that have both. The methods disagree on it if two put it in opposite orders, each by more than any stated margin, and it's otherwise too close to tell if one is within that margin. Signs are counted likewise. A percentage is null where the mean size is within the margin. Agreement between methods doesn't show that they're right.", "quantities": [{"quantity": "the lowest temperature at which the precursor by itself goes on depositing its metal, or a carbide, nitride, oxide or phosphide of it, in K", "methods_and_checks": ["Our own mean-field simulations of thermal ALD on one face of the film, every 25 °C from 50 to 650 °C, with rate constants from plane-wave DFT: rev-vdW-DF2's structures and vibrations, and each functional's single points. Doses are 10 Pa of the precursor for 2 s and 100 Pa of each co-reactant for 10 s. optB88-vdW is close kin to rev-vdW-DF2, and RPBE has no dispersion, which can give a molecule a false barrier to landing. The model has only the film's own surface and buries free carbon only where a quantity says so, so it can miss the decomposition that ends a real window. It assumes that by-products never return, so that an uphill cycle can run, that a dose of Si or B limits itself, and that just one layer of a compound film can react in a cycle, and mixes freely. It also assumes that H and a co-reactant's own species don't crowd the precursor's, though in DFT's layers they do. Many windows rest on that, so a note gives rev-vdW-DF2's value with shared crowding where it differs. Each cycle has its own list of steps, whose choice can change a carbon-bearing precursor's growth hundreds of times, and decide whether there is any. A full layer can jam, since a step's products need their whole size in it, which can give a false lack of growth. Growth can be very sensitive to those sizes: making one residue 7% smaller cut one cycle's a hundredfold, and giving fragments that differ only in H their own sizes, in place of one, moved some onsets by over 200 K, in several functionals alike. Growth counts as the film's where it's near its composition, the precursor doesn't go on depositing with its residues, and no one foreign solid stays favoured, with over one atom a nm² of its foreign elements on the face, through all the doses (in unlimited growth, the precursor's) of the last cycle, or of most of the last ones where they swing. One usually is after some dose, so a real film may be impure. Growth doesn't count as self-limited where a longer dose of the precursor, or of a co-reactant with Al or Zn, was found to raise the deposit steeply, to several layers. All four functionals put every checked deposition from a halide, a carbonyl or RuO4 too far uphill, by about half of its enthalpy's mean size, so a lack of growth, or etching, may be false even where they agree. This model missed our pass mark against published processes (70% of each outcome right, and temperatures within 50 K, better than guessing their median and 75% in order). So did an earlier version, whose cases guided its changes. It ran at its own doses, on flat faces, and is fitted to no case, but wasn't built blind to any. Growth counted, self-limited or not, at any temperature that the paper tried, unless one foreign solid stayed favoured. The figures are rev-vdW-DF2's. Its new cases are too few for a pass. Of 6 processes that grew the metal, it grew it in 3, but all of those are just old cases with one more dose. In 6 that grew an oxide or a nitride, it grew no metal, but nothing else either. For 7 precursors, its temperatures of decomposition were a mean 219 K from the published ones (42% of the absolute temperature; +162 K with its sign), or 120 K (23%; +40 K) if their carbon can become graphite, against 85 K for guessing their median. Many of the published ones are only upper bounds, and one is disputed. On the old cases, which are no test of the changes, it grew the metal in 19 of the 24 that did (RPBE in 4, and rev-vdW-DF2 in 2 if every adsorbate crowds every other), and wrongly in 3 of the 11 that didn't. It was off by 78 K (16%; +58 K) in 18 lowest reported temperatures of growth, against 47 K for guessing, and by 267 K (50%; +255 K) in 8 of decomposition, or 126 K (24%; +37 K) with graphite, against 86 K. Temperatures outside 50 to 650 °C count as those ends, and without graphite 9 of the 15 precursors didn't decompose below 650 °C. Most of the processes that grew the metal burn the ligands of Ru, Rh or Ir, and none confirms the model's growth from a chloride, or of a silicide or an aluminide. The model also missed our pass mark on published processes for Co, Cu, Ni, Pt, W and four nitrides, with no silicide or aluminide among them. They were listed beforehand, but the model was then changed after runs on closely related cycles, and a few weren't calculated. In rev-vdW-DF2 it grew the metal in 13 of 15 that did (7 if every adsorbate crowds every other, and 4 in RPBE), though two of those were only a Cu precursor's own decomposition. The count stayed at 13 until more of nitrogen's steps were added, which made it 14, but that came after these results had been seen, so the gain is no test. It grew the metal in just 2 of 12 more that had been set aside as poorer tests. It grew a conducting nitride in 2 of 10 that did, and only from 450 °C. Of 28 that gave an oxide, another nitride or nothing, it wrongly grew the conductor in 11 (4 with that crowding), and nothing in 14. With O₂ or O₃ as the only co-reactant, all 12 processes of Co, Cu, Ni and W really gave oxides, but it gave the metal in 7. It was off by a mean 122 K (23% of the absolute temperature; +89 K with its sign) in 11 lowest reported temperatures of growth, most of all on the nitrides, against 79 K for guessing their median. In 11 temperatures of decomposition, many only bounds and none on Cu or Ni, it was off by 264 K (51%; +264 K), or 135 K (26%; +84 K) with graphite, against 66 K. Those figures count as 650 °C the 2 that didn't grow below that, and the 7 that didn't decompose (1 with graphite)."], "members": [{"member": "Mo₃Si(110)", "note": "Any metal from the precursor by itself grows at this compound face's rates, though it would soon cover the face, so such growth may be false. MoI3 leaves as fast as its vapour pressure in the model allows at 425 to 450 °C in r²SCAN+rVV10. That rate is an upper bound, and the pressure can be several powers of ten off, so any etching, onset or end of growth there is unsure. In rev-vdW-DF2 MoI4's dose is over 10,000 times its vapour pressure at 50 to 75 °C, so it would probably just condense there. The model doesn't let it, so any growth there may be false.", "rev-vdW-DF2": 423.0, "r²SCAN+rVV10": 498.0, "optB88-vdW": 448.0, "RPBE": 398.0}, {"member": "Mo₅Si₃(110)", "note": "Any metal from the precursor by itself grows at this compound face's rates, though it would soon cover the face, so such growth may be false. MoI3 leaves as fast as its vapour pressure in the model allows at 400 to 500 °C in rev-vdW-DF2; 425 to 550 °C in r²SCAN+rVV10; 425 to 500 °C in optB88-vdW. That rate is an upper bound, and the pressure can be several powers of ten off, so any etching, onset or end of growth there is unsure. In rev-vdW-DF2 MoI4's dose is over 10,000 times its vapour pressure at 50 to 75 °C, so it would probably just condense there. The model doesn't let it, so any growth there may be false.", "rev-vdW-DF2": 698.0, "r²SCAN+rVV10": 798.0, "optB88-vdW": 673.0, "RPBE": 623.0}, {"member": "hexagonal MoSi₂(10-11)", "note": "Any metal from the precursor by itself grows at this compound face's rates, though it would soon cover the face, so such growth may be false. MoI3 leaves as fast as its vapour pressure in the model allows at 425 °C in r²SCAN+rVV10. That rate is an upper bound, and the pressure can be several powers of ten off, so any etching, onset or end of growth there is unsure. In rev-vdW-DF2 MoI4's dose is over 10,000 times its vapour pressure at 50 to 75 °C, so it would probably just condense there. The model doesn't let it, so any growth there may be false. Near or below the simulated amounts of I*, DFT's layers rebuild the face or react, so their saturation is unsure, and a real face may go on reacting.", "rev-vdW-DF2": 423.0, "r²SCAN+rVV10": 498.0, "optB88-vdW": 423.0, "RPBE": 448.0}, {"member": "tetragonal MoSi₂(110)", "note": "Any metal from the precursor by itself grows at this compound face's rates, though it would soon cover the face, so such growth may be false. MoI3 leaves as fast as its vapour pressure in the model allows at 400 to 475 °C in rev-vdW-DF2; 425 to 575 °C in r²SCAN+rVV10; 425 to 500 °C in optB88-vdW. That rate is an upper bound, and the pressure can be several powers of ten off, so any etching, onset or end of growth there is unsure. In rev-vdW-DF2 MoI4's dose is over 10,000 times its vapour pressure at 50 to 75 °C, so it would probably just condense there. The model doesn't let it, so any growth there may be false.", "rev-vdW-DF2": 648.0, "r²SCAN+rVV10": 748.0, "optB88-vdW": 648.0, "RPBE": 573.0}, {"member": "tetragonal MoSi₂(112)", "note": "Any metal from the precursor by itself grows at this compound face's rates, though it would soon cover the face, so such growth may be false. MoI3 leaves as fast as its vapour pressure in the model allows at 425 °C in r²SCAN+rVV10. That rate is an upper bound, and the pressure can be several powers of ten off, so any etching, onset or end of growth there is unsure. In rev-vdW-DF2 MoI4's dose is over 10,000 times its vapour pressure at 50 to 75 °C, so it would probably just condense there. The model doesn't let it, so any growth there may be false.", "rev-vdW-DF2": 573.0, "r²SCAN+rVV10": 598.0, "optB88-vdW": 598.0, "RPBE": 573.0}], "agreement": {"margin": 25.0, "all methods but RPBE": {"on_each_member's_sign": {"agree": 5, "disagree": 0}, "on_each_pair's_order": {"agree": 8, "disagree": 0, "too_close_to_tell": 2}}, "all methods": {"on_each_member's_sign": {"agree": 5, "disagree": 0}, "on_each_pair's_order": {"agree": 7, "disagree": 0, "too_close_to_tell": 3}}, "r²SCAN+rVV10 against rev-vdW-DF2": {"on_each_member's_sign": {"agree": 5, "disagree": 0}, "on_each_pair's_order": {"agree": 9, "disagree": 0, "too_close_to_tell": 1}, "mean_difference": 75.0, "mean_absolute_difference_as_percent_of_the_mean_size": 13.6, "mean_absolute_difference_in_changes_between_members_as_percent_of_their_mean_size": 22.6}, "optB88-vdW against rev-vdW-DF2": {"on_each_member's_sign": {"agree": 5, "disagree": 0}, "on_each_pair's_order": {"agree": 8, "disagree": 0, "too_close_to_tell": 2}, "mean_difference": 5.0, "mean_absolute_difference_as_percent_of_the_mean_size": 2.7, "mean_absolute_difference_in_changes_between_members_as_percent_of_their_mean_size": 16.1}, "RPBE against rev-vdW-DF2": {"on_each_member's_sign": {"agree": 5, "disagree": 0}, "on_each_pair's_order": {"agree": 8, "disagree": 0, "too_close_to_tell": 2}, "mean_difference": -30.0, "mean_absolute_difference_as_percent_of_the_mean_size": 7.2, "mean_absolute_difference_in_changes_between_members_as_percent_of_their_mean_size": 35.5}}}, {"quantity": "the width of the film's window of self-limited growth up to 400 °C, in K (25 for each temperature in it)", "methods_and_checks": ["Our own mean-field simulations of thermal ALD on one face of the film, every 25 °C from 50 to 650 °C, with rate constants from plane-wave DFT: rev-vdW-DF2's structures and vibrations, and each functional's single points. Doses are 10 Pa of the precursor for 2 s and 100 Pa of each co-reactant for 10 s. optB88-vdW is close kin to rev-vdW-DF2, and RPBE has no dispersion, which can give a molecule a false barrier to landing. The model has only the film's own surface and buries free carbon only where a quantity says so, so it can miss the decomposition that ends a real window. It assumes that by-products never return, so that an uphill cycle can run, that a dose of Si or B limits itself, and that just one layer of a compound film can react in a cycle, and mixes freely. It also assumes that H and a co-reactant's own species don't crowd the precursor's, though in DFT's layers they do. Many windows rest on that, so a note gives rev-vdW-DF2's value with shared crowding where it differs. Each cycle has its own list of steps, whose choice can change a carbon-bearing precursor's growth hundreds of times, and decide whether there is any. A full layer can jam, since a step's products need their whole size in it, which can give a false lack of growth. Growth can be very sensitive to those sizes: making one residue 7% smaller cut one cycle's a hundredfold, and giving fragments that differ only in H their own sizes, in place of one, moved some onsets by over 200 K, in several functionals alike. Growth counts as the film's where it's near its composition, the precursor doesn't go on depositing with its residues, and no one foreign solid stays favoured, with over one atom a nm² of its foreign elements on the face, through all the doses (in unlimited growth, the precursor's) of the last cycle, or of most of the last ones where they swing. One usually is after some dose, so a real film may be impure. Growth doesn't count as self-limited where a longer dose of the precursor, or of a co-reactant with Al or Zn, was found to raise the deposit steeply, to several layers. All four functionals put every checked deposition from a halide, a carbonyl or RuO4 too far uphill, by about half of its enthalpy's mean size, so a lack of growth, or etching, may be false even where they agree. This model missed our pass mark against published processes (70% of each outcome right, and temperatures within 50 K, better than guessing their median and 75% in order). So did an earlier version, whose cases guided its changes. It ran at its own doses, on flat faces, and is fitted to no case, but wasn't built blind to any. Growth counted, self-limited or not, at any temperature that the paper tried, unless one foreign solid stayed favoured. The figures are rev-vdW-DF2's. Its new cases are too few for a pass. Of 6 processes that grew the metal, it grew it in 3, but all of those are just old cases with one more dose. In 6 that grew an oxide or a nitride, it grew no metal, but nothing else either. For 7 precursors, its temperatures of decomposition were a mean 219 K from the published ones (42% of the absolute temperature; +162 K with its sign), or 120 K (23%; +40 K) if their carbon can become graphite, against 85 K for guessing their median. Many of the published ones are only upper bounds, and one is disputed. On the old cases, which are no test of the changes, it grew the metal in 19 of the 24 that did (RPBE in 4, and rev-vdW-DF2 in 2 if every adsorbate crowds every other), and wrongly in 3 of the 11 that didn't. It was off by 78 K (16%; +58 K) in 18 lowest reported temperatures of growth, against 47 K for guessing, and by 267 K (50%; +255 K) in 8 of decomposition, or 126 K (24%; +37 K) with graphite, against 86 K. Temperatures outside 50 to 650 °C count as those ends, and without graphite 9 of the 15 precursors didn't decompose below 650 °C. Most of the processes that grew the metal burn the ligands of Ru, Rh or Ir, and none confirms the model's growth from a chloride, or of a silicide or an aluminide. The model also missed our pass mark on published processes for Co, Cu, Ni, Pt, W and four nitrides, with no silicide or aluminide among them. They were listed beforehand, but the model was then changed after runs on closely related cycles, and a few weren't calculated. In rev-vdW-DF2 it grew the metal in 13 of 15 that did (7 if every adsorbate crowds every other, and 4 in RPBE), though two of those were only a Cu precursor's own decomposition. The count stayed at 13 until more of nitrogen's steps were added, which made it 14, but that came after these results had been seen, so the gain is no test. It grew the metal in just 2 of 12 more that had been set aside as poorer tests. It grew a conducting nitride in 2 of 10 that did, and only from 450 °C. Of 28 that gave an oxide, another nitride or nothing, it wrongly grew the conductor in 11 (4 with that crowding), and nothing in 14. With O₂ or O₃ as the only co-reactant, all 12 processes of Co, Cu, Ni and W really gave oxides, but it gave the metal in 7. It was off by a mean 122 K (23% of the absolute temperature; +89 K with its sign) in 11 lowest reported temperatures of growth, most of all on the nitrides, against 79 K for guessing their median. In 11 temperatures of decomposition, many only bounds and none on Cu or Ni, it was off by 264 K (51%; +264 K), or 135 K (26%; +84 K) with graphite, against 66 K. Those figures count as 650 °C the 2 that didn't grow below that, and the 7 that didn't decompose (1 with graphite)."], "members": [{"member": "Mo₃Si(110)", "note": "Any metal from the precursor by itself grows at this compound face's rates, though it would soon cover the face, so such growth may be false. MoI3 leaves as fast as its vapour pressure in the model allows at 425 to 450 °C in r²SCAN+rVV10. That rate is an upper bound, and the pressure can be several powers of ten off, so any etching, onset or end of growth there is unsure. In rev-vdW-DF2 MoI4's dose is over 10,000 times its vapour pressure at 50 to 75 °C, so it would probably just condense there. The model doesn't let it, so any growth there may be false.", "rev-vdW-DF2": 0.0, "r²SCAN+rVV10": 0.0, "optB88-vdW": 0.0, "RPBE": 0.0}, {"member": "Mo₅Si₃(110)", "note": "Any metal from the precursor by itself grows at this compound face's rates, though it would soon cover the face, so such growth may be false. MoI3 leaves as fast as its vapour pressure in the model allows at 400 to 500 °C in rev-vdW-DF2; 425 to 550 °C in r²SCAN+rVV10; 425 to 500 °C in optB88-vdW. That rate is an upper bound, and the pressure can be several powers of ten off, so any etching, onset or end of growth there is unsure. In rev-vdW-DF2 MoI4's dose is over 10,000 times its vapour pressure at 50 to 75 °C, so it would probably just condense there. The model doesn't let it, so any growth there may be false. Growth counts as self-limited at 500 to 525 °C in r²SCAN+rVV10, though it's unlimited at a lower temperature. Only thresholds tell the two apart, so it may still rise in step with the dose.", "rev-vdW-DF2": 0.0, "r²SCAN+rVV10": 0.0, "optB88-vdW": 0.0, "RPBE": 0.0}, {"member": "hexagonal MoSi₂(10-11)", "note": "Any metal from the precursor by itself grows at this compound face's rates, though it would soon cover the face, so such growth may be false. MoI3 leaves as fast as its vapour pressure in the model allows at 425 °C in r²SCAN+rVV10. That rate is an upper bound, and the pressure can be several powers of ten off, so any etching, onset or end of growth there is unsure. In rev-vdW-DF2 MoI4's dose is over 10,000 times its vapour pressure at 50 to 75 °C, so it would probably just condense there. The model doesn't let it, so any growth there may be false. Near or below the simulated amounts of I*, DFT's layers rebuild the face or react, so their saturation is unsure, and a real face may go on reacting.", "rev-vdW-DF2": 0.0, "r²SCAN+rVV10": 0.0, "optB88-vdW": 0.0, "RPBE": 0.0}, {"member": "tetragonal MoSi₂(110)", "note": "Any metal from the precursor by itself grows at this compound face's rates, though it would soon cover the face, so such growth may be false. MoI3 leaves as fast as its vapour pressure in the model allows at 400 to 475 °C in rev-vdW-DF2; 425 to 575 °C in r²SCAN+rVV10; 425 to 500 °C in optB88-vdW. That rate is an upper bound, and the pressure can be several powers of ten off, so any etching, onset or end of growth there is unsure. In rev-vdW-DF2 MoI4's dose is over 10,000 times its vapour pressure at 50 to 75 °C, so it would probably just condense there. The model doesn't let it, so any growth there may be false. At 125 and 175 °C in rev-vdW-DF2; 125 °C in optB88-vdW the cycles don't settle, but swing, and their mean is given. Such swings need the model's uniform layer, and may not be real.", "rev-vdW-DF2": 0.0, "r²SCAN+rVV10": 0.0, "optB88-vdW": 0.0, "RPBE": 0.0}, {"member": "tetragonal MoSi₂(112)", "note": "Any metal from the precursor by itself grows at this compound face's rates, though it would soon cover the face, so such growth may be false. MoI3 leaves as fast as its vapour pressure in the model allows at 425 °C in r²SCAN+rVV10. That rate is an upper bound, and the pressure can be several powers of ten off, so any etching, onset or end of growth there is unsure. In rev-vdW-DF2 MoI4's dose is over 10,000 times its vapour pressure at 50 to 75 °C, so it would probably just condense there. The model doesn't let it, so any growth there may be false.", "rev-vdW-DF2": 0.0, "r²SCAN+rVV10": 0.0, "optB88-vdW": 0.0, "RPBE": 0.0}], "agreement": {"margin": 25.0, "all methods but RPBE": {"on_each_member's_sign": {"agree": 0, "disagree": 0, "too_close_to_tell": 5}, "on_each_pair's_order": {"agree": 0, "disagree": 0, "too_close_to_tell": 10}}, "all methods": {"on_each_member's_sign": {"agree": 0, "disagree": 0, "too_close_to_tell": 5}, "on_each_pair's_order": {"agree": 0, "disagree": 0, "too_close_to_tell": 10}}, "r²SCAN+rVV10 against rev-vdW-DF2": {"on_each_member's_sign": {"agree": 0, "disagree": 0, "too_close_to_tell": 5}, "on_each_pair's_order": {"agree": 0, "disagree": 0, "too_close_to_tell": 10}, "mean_difference": 0.0, "mean_absolute_difference_as_percent_of_the_mean_size": null, "mean_absolute_difference_in_changes_between_members_as_percent_of_their_mean_size": null}, "optB88-vdW against rev-vdW-DF2": {"on_each_member's_sign": {"agree": 0, "disagree": 0, "too_close_to_tell": 5}, "on_each_pair's_order": {"agree": 0, "disagree": 0, "too_close_to_tell": 10}, "mean_difference": 0.0, "mean_absolute_difference_as_percent_of_the_mean_size": null, "mean_absolute_difference_in_changes_between_members_as_percent_of_their_mean_size": null}, "RPBE against rev-vdW-DF2": {"on_each_member's_sign": {"agree": 0, "disagree": 0, "too_close_to_tell": 5}, "on_each_pair's_order": {"agree": 0, "disagree": 0, "too_close_to_tell": 10}, "mean_difference": 0.0, "mean_absolute_difference_as_percent_of_the_mean_size": null, "mean_absolute_difference_in_changes_between_members_as_percent_of_their_mean_size": null}}}]}